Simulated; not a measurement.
{"series": "Adsorption of aniline on the hydroxylated (100) faces of Si and Ge", "what_changes": "the share of Ge", "about": "These values are gathered from the members' own records, and the series may have further members that aren't given here. A pair of members is compared in the methods that have both. The methods disagree on it if two put it in opposite orders, each by more than any stated margin, and it's otherwise too close to tell if one is within that margin. Signs are counted likewise. A percentage is null where the mean size is within the margin. Agreement between methods doesn't show that they're right.", "quantities": [{"quantity": "adsorption energy, in eV", "methods_and_checks": ["Plane-wave PAW DFT, with one adsorbate in a periodic slab's cell. A learned potential proposed the poses, r²SCAN+rVV10 relaxed the best, and the other functionals took its lowest structure, which they relaxed again on metals and left as it was elsewhere, so another form may be lower in them. Each value is for the lowest structure found in which the adsorbate stays whole, counted from the clean slab and the free adsorbate, and is negative for binding. A member that reacted in every start, or in effect in its lowest structure, is missing. Reactions weren't searched for and no barrier was calculated, so a member with no remark on a lower product may be only metastable too. Members can also differ in their cell, as each one's coverage shows, and unlike surfaces in their slab's thickness and in how fully they're ended."], "members": [{"member": "Si(100)-(2×1), with one OH and one H on each dimer, and every OH on the same side of the row", "note": "0.8 per nm²; hydrogen-bonded; counted from a metastable form of the clean slab; its class is unchecked against measurements", "r²SCAN+rVV10": -0.77, "rev-vdW-DF2": -0.76, "RPBE-D3": -0.74, "HSE06-D3": -0.84, "ωB97M-V": -0.78}, {"member": "Si₀.₅Ge₀.₅(100), with OH on each dimer's Si and H on its Ge, on alternate sides of the row", "note": "0.8 per nm²; hydrogen-bonded; its class is unchecked against measurements", "r²SCAN+rVV10": -0.76, "rev-vdW-DF2": -0.72, "RPBE-D3": -0.75, "HSE06-D3": -0.82, "ωB97M-V": -0.79}, {"member": "Ge(100)-(2×1), with one OH and one H on each dimer, and every OH on the same side of the row", "note": "0.8 per nm²; hydrogen-bonded; its class is unchecked against measurements", "r²SCAN+rVV10": -0.79, "rev-vdW-DF2": -0.77, "RPBE-D3": -0.76, "HSE06-D3": -0.85, "ωB97M-V": -0.79}], "agreement": {"margin": 0.05, "all methods": {"on_each_member's_sign": {"agree": 3, "disagree": 0}, "on_each_pair's_order": {"agree": 0, "disagree": 0, "too_close_to_tell": 3}}, "rev-vdW-DF2 against r²SCAN+rVV10": {"on_each_member's_sign": {"agree": 3, "disagree": 0}, "on_each_pair's_order": {"agree": 0, "disagree": 0, "too_close_to_tell": 3}, "mean_difference": 0.0233, "mean_absolute_difference_as_percent_of_the_mean_size": 3.0, "mean_absolute_difference_in_changes_between_members_as_percent_of_their_mean_size": null}, "RPBE-D3 against r²SCAN+rVV10": {"on_each_member's_sign": {"agree": 3, "disagree": 0}, "on_each_pair's_order": {"agree": 0, "disagree": 0, "too_close_to_tell": 3}, "mean_difference": 0.0233, "mean_absolute_difference_as_percent_of_the_mean_size": 3.0, "mean_absolute_difference_in_changes_between_members_as_percent_of_their_mean_size": null}, "HSE06-D3 against r²SCAN+rVV10": {"on_each_member's_sign": {"agree": 3, "disagree": 0}, "on_each_pair's_order": {"agree": 0, "disagree": 0, "too_close_to_tell": 3}, "mean_difference": -0.0633, "mean_absolute_difference_as_percent_of_the_mean_size": 8.2, "mean_absolute_difference_in_changes_between_members_as_percent_of_their_mean_size": null}, "ωB97M-V against r²SCAN+rVV10": {"on_each_member's_sign": {"agree": 3, "disagree": 0}, "on_each_pair's_order": {"agree": 0, "disagree": 0, "too_close_to_tell": 3}, "mean_difference": -0.0133, "mean_absolute_difference_as_percent_of_the_mean_size": 1.7, "mean_absolute_difference_in_changes_between_members_as_percent_of_their_mean_size": null}}}]}